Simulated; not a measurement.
{"formula": "Pd2IrTe6", "space_group": "P-31m", "property": "Bader charges", "method": {"name": "r²SCAN+rVV10, with Bader's analysis of the density", "program": "our DFT code", "known_error": "In our tests on over 100 crystals, our DFT code's and VASP's mean charges of an element differed by 0.01 e in the median, and by about 0.3 e at most, in perchlorates, where our DFT code's match a calculation with all the electrons."}, "notes": ["A Bader charge is not an oxidation state: in a salt it's usually smaller, and in an alloy it also counts how the atoms share the space.", "Our own script averages the atoms' charges, and gives any maximum of the density on a bond between two like atoms of a non-metal or metalloid to those atoms.", "Electrons between the atoms, as in an electride, count as an atom's unless the density has a maximum there.", "The values leave out spin–orbit coupling."], "structure": {"cell": {"a": 6.968, "c": 5.233}, "sites": [["Pd", "2c", "1/3", "2/3", 0], ["Ir", "1a", 0, 0, 0], ["Te", "6k", 0.3266, 0, 0.2596]], "relaxed_in": "r²SCAN+rVV10", "starting_structure": "a guess, made by putting other elements into another crystal's structure, and relaxing or resizing it with learned potentials"}, "values": {"mean_charges_e": {"Pd": -0.18, "Ir": -0.38, "Te": 0.12}, "mean_basin_volumes_Å3": {"Pd": 18.4, "Ir": 20.1, "Te": 27.2}}, "ground_state": {"method": "r²SCAN+rVV10", "program": "our DFT code", "energy_above_hull_meV_per_atom": 0, "magnetic_order": "none"}, "run_times": {"this_property": ["Our DFT code, r²SCAN+rVV10 single point with Bader charges (9 atoms, 490 k-points): 13 s on 16 vCPUs (AMD EPYC)."]}}